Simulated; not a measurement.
{"material": "Cmcm TaB(111) on R-3c LaAlO₃(10-14)", "family": "metals on semiconductors and insulators", "design": {"substrate": "LaAlO3", "film": "TaB", "fit": 1}, "method": "One abrupt interface between two stoichiometric slabs in vacuum, at 0 K, with the film strained to the substrate. Indices are on the axes of each space group's standard setting. Each crystal was relaxed beforehand in r²SCAN+rVV10 in VASP. The learned potential PET-MAD ranked its faces and endings, and with D3 chose the arrangement, and but for magnetic metals and some other magnets set the film's thinning and inner displacements and each slab's far face, which DFT holds as they are. r²SCAN+rVV10 in our DFT code (PAW, 480 eV, dipole correction) relaxed up to 6 Å on each side of the interface, and the same atoms of each slab alone, for up to three pairs of endings. The values are those of the pair with the highest work of separation less the cost of its two cuts, which is the potential's less what the bare slabs gain in DFT. Band edges are those of the unstrained bulk crystals in HSE06, plus any spin–orbit shift from r²SCAN in VASP, lined up by the atoms' potentials in each slab's middle, and followed to the interface along any field there.", "check_against_measurements": {"summary": "The barriers were compared with published measurements on 249 pairs, whatever face was measured and with a pair's two barriers related by its measured gap, and were 0.45 eV off for electrons and 0.53 for holes (root mean square), with the largest misses on wide gaps. Their differences between two substrates under one metal beat predicting none, though for electrons only narrowly without the gaps of over 5 eV, but those between two metals on one substrate didn't: they were 0.44 eV off against 0.38, though 70% of those measured at 0.2 eV or more had the right sign. The works were compared with those of 62 pairs, mostly from liquid drops on ceramics or glass and then raised by 28% (the median by which the solid metals' calculated surface energies exceed their liquids' measured surface tensions), and were 0.76 J/m² too high on average, most of all on nitrides, SiC and diamond, and their differences were worse than predicting none (1.04 against 0.54 J/m²). The dipole is unchecked. Where two metals' barriers were calculated to differ by 0.65 eV or more, the measured difference was typically a third of that, so a ranking of metals is the calculation's, and may not hold in real contacts. The 25 electron barriers that were calculated at 0.6 eV or less, with 1.5 eV or more for holes, were 0.5 eV too low on average. About a fifth of the library was added after this comparison: most of its magnets, ordered alloys and semimetals, every crystal of over 24 atoms, and those with Pr, Nd or a noble gas. Eleven electron barriers with those metals, seven of them Cr's, were then 0.77 eV off, or 0.43 without Cr on BN, which was 2.2 eV too low. Three more were stopped unfinished.", "properties": {"electron barrier": {"bar": "missed, with an error in a change of substrate of 0.63 eV, against a bar of 0.40 and 1.31 for predicting no change", "least_change_taken_as_resolved": "0.65 eV"}, "hole barrier": {"bar": "missed, with an error in a change of substrate of 0.80 eV, against a bar of 0.40 and 1.71 for predicting no change", "least_change_taken_as_resolved": "0.8 eV"}}, "failed": {"a barrier's change between two metals on one substrate": "an error of 0.44 eV, against a bar of 0.40 and 0.38 for predicting no change", "work of separation": "an error in a change of 1.04 J/m², against a bar of 0.45 and 0.54 for predicting no change"}}, "known_limit": "Against measurements of liquid metals on crystals with a gap, this method's works of separation did worse than predicting no change. They are those of ideal, clean faces, and can be many times the measured ones, above all on diamond, SiC and nitrides.", "warnings": ["Nothing tests how far the two crystals would react in time, or whether this interface could be grown. Other faces, endings or oxygen contents can give very different values."], "caution": "Some of these results are doubtful; see the notes after them.", "substrate": {"formula": "LaAlO3", "space_group": "R-3c", "lattice_lengths_A": [5.35, 5.35, 13.066], "face": "(10-14)", "cells_in_the_ending": 1, "outer_planes_before_relaxing": "O₂, La₂Al₂O₂ at 1.3 Å, O₄ at 2.6 Å (the cut goes through a plane of O₄, and leaves it partly filled, with O₂)", "on_the_relaxed_bare_face": "each element's outermost atom lies at a depth of 0.0 Å for O, 0.9 Å for La and 1.1 Å for Al", "hse06_gap_eV": 5.24, "r2scan_rvv10_gap_without_spin_orbit_coupling_eV": 4.34, "spin_orbit_coupling_included": true, "bare_ionisation_energy_eV": 7.55, "bare_electron_affinity_eV": 2.3}, "film": {"formula": "TaB", "space_group": "Cmcm", "lattice_lengths_A": [3.273, 8.664, 3.15], "face": "(111)", "cells_in_the_ending": 1, "outer_planes_before_relaxing": "TaB, TaB at 0.7 Å, TaB at 2.3 Å, TaB at 2.9 Å", "on_the_relaxed_bare_face": "each element's outermost atom lies at a depth of 0.0 Å for B and 0.2 Å for Ta", "note": "The lattice lengths are the unstrained crystal's, and the bare levels the strained film's.", "bare_work_function_eV": 4.4}, "fit": "2 cells of TaB(111) on 1 of LaAlO₃(10-14), with [11-2] along [1-210], in 40.4 Å² and 118 atoms; the film is strained by +4.2% and −4.6% in the plane and +0.5% along its normal", "values": {"electron_barrier_eV": 1.23, "hole_barrier_eV": 4.01, "work_of_separation_J_per_m2": 2.33, "shortest_distance_across_A": 2.0, "interface_dipole_eV": 0.87}, "standard_errors": {}, "definitions": {"electron_barrier_eV": "The substrate's conduction edge less the Fermi level.", "hole_barrier_eV": "The Fermi level less the substrate's valence edge.", "work_of_separation_J_per_m2": "The energy to part the interface into two relaxed slabs, with the film still strained.", "shortest_distance_across_A": "The shortest distance between an atom of the substrate and one of the film.", "interface_dipole_eV": "How far joining raises the film's levels against the substrate's, from where a common vacuum level puts them."}, "search": ["the learned potential PET-MAD, with D3's dispersion, relaxed 64 placings of 3 pairs of endings, and has a work of separation of 2.50 J/m² for this one", "LaAlO₃ ends, before relaxing and in one cell of its face, in O₂, La₂Al₂O₂ at 1.3 Å, O₄ at 2.6 Å (the cut goes through a plane of O₄, and leaves it partly filled, with O₂)", "TaB ends, before relaxing and in one cell of its face, in TaB, TaB at 0.7 Å, TaB at 2.3 Å, TaB at 2.9 Å"], "other_endings": ["in the same DFT with LaAlO₃ ending in O₂, La₂Al₂O₂ at 1.4 Å, O₄ at 2.7 Å (the cut goes through a plane of O₄, and leaves it partly filled, with O₂), which ranks 0.11 J/m² behind: electron barrier 1.18 eV, hole barrier 4.06 eV, dipole +0.81 eV and work of separation 2.33 J/m², with a bare ionisation energy of 7.66 eV for LaAlO₃ and Ta–O nearest across (its joined cell's furthest atom, of O, moved 0.44 Å)", "in the same DFT with LaAlO₃ ending in O₂, La₂Al₂O₂ at 1.4 Å, O₄ at 2.7 Å (the cut goes through a plane of O₄, and leaves it partly filled, with O₂), which ranks 0.47 J/m² behind: electron barrier 1.72 eV, hole barrier 3.52 eV, dipole +0.46 eV and work of separation 2.03 J/m², with a bare ionisation energy of 7.46 eV for LaAlO₃ and Ta–O nearest across (its joined cell's furthest atom, of O, moved 0.32 Å)"], "bonding": "shortest distance across 2.00 Å (Ta–O, the film's atom first); contacts within 1.17 times their covalent radii and 0.7 Å of both atoms' shortest: Ta–O 4.9 per nm² at 2.00 Å, B–La 2.5 per nm² at 2.99 Å, Ta–La 2.5 per nm² at 3.95 Å", "structure": {"cell_A": [[5.35, 0.0, 0.0], [0.0, 7.558, 0.0], [0.0, 0.0, 44.8]], "symbols": "O O La La Al Al O O O O O O La La Al Al O O O O O O La La Al Al O O O O O O La La Al Al O O O O O O La La Al Al O O O O O O La La Al Al O O O O O O La La Al Al O O O O B Ta Ta B B Ta Ta B B Ta Ta B B Ta Ta B B Ta Ta B B Ta Ta B B Ta Ta B B Ta Ta B B Ta Ta B B Ta Ta B B Ta Ta B B Ta Ta B", "substrate_atoms": 70, "positions_from_the_learned_potential_A": [[1.68, 3.75, 6.55], [3.67, 7.53, 6.55], [2.67, 1.84, 7.5], [2.68, 5.62, 7.5], [5.14, 7.52, 7.64], [0.21, 3.74, 7.64], [0.04, 1.84, 7.52], [5.31, 5.63, 7.52], [3.91, 3.7, 8.65], [1.44, 7.48, 8.65], [4.16, 0.0, 9.15], [1.19, 3.78, 9.15], [5.34, 5.63, 10.25], [0.01, 1.85, 10.25], [2.68, 3.74, 10.23], [2.67, 7.52, 10.23], [2.75, 5.63, 10.23], [2.6, 1.85, 10.22], [1.22, 7.45, 11.45], [4.13, 3.67, 11.44], [1.47, 3.82, 11.71], [3.88, 0.04, 11.71], [2.67, 1.86, 12.91], [2.67, 5.64, 12.91], [5.35, 7.53, 12.91], [5.35, 3.75, 12.91], [0.15, 1.86, 12.91], [5.2, 5.64, 12.91], [3.94, 3.65, 14.17], [1.41, 7.43, 14.17], [4.09, 0.08, 14.32], [1.26, 3.86, 14.32], [5.35, 5.65, 15.58], [5.35, 1.87, 15.58], [2.67, 3.76, 15.58], [2.67, 7.54, 15.58], [2.83, 5.65, 15.58], [2.52, 1.87, 15.58], [1.26, 7.43, 16.84], [4.09, 3.65, 16.84], [1.41, 3.87, 16.99], [3.94, 0.09, 16.99], [2.67, 1.88, 18.25], [2.67, 5.65, 18.25], [5.35, 7.54, 18.25], [5.35, 3.76, 18.25], [0.15, 1.88, 18.25], [5.2, 5.65, 18.25], [3.9, 3.7, 19.46], [1.45, 7.47, 19.46], [4.12, 0.05, 19.74], [1.23, 3.84, 19.74], [5.34, 5.67, 20.86], [0.01, 1.89, 20.86], [2.7, 3.77, 20.94], [2.65, 7.55, 20.94], [2.74, 5.66, 20.98], [2.6, 1.88, 20.94], [1.15, 7.53, 22.02], [4.19, 3.72, 22.02], [1.55, 3.8, 22.58], [3.79, 0.03, 22.58], [2.67, 1.89, 23.75], [2.67, 5.66, 23.74], [0.07, 7.55, 23.45], [5.28, 3.78, 23.45], [0.03, 1.88, 23.52], [5.31, 5.67, 23.46], [3.89, 3.79, 24.63], [1.46, 7.53, 24.62], [0.29, 4.97, 38.25], [2.09, 6.49, 38.11], [4.77, 7.24, 37.65], [3.96, 4.93, 37.7], [1.2, 7.3, 36.1], [0.38, 4.99, 35.92], [3.04, 5.76, 35.51], [4.9, 7.22, 35.32], [4.81, 5.85, 33.91], [1.33, 7.31, 33.74], [3.98, 0.51, 33.29], [3.18, 5.75, 33.11], [0.42, 0.62, 31.72], [4.97, 5.86, 31.54], [2.26, 6.62, 31.09], [4.13, 0.52, 30.92], [4.05, 6.71, 29.51], [0.56, 0.62, 29.33], [0.54, 5.17, 28.9], [2.41, 6.63, 28.71], [5.01, 1.49, 27.21], [4.2, 6.7, 27.2], [4.18, 3.71, 26.59], [0.69, 5.17, 26.59], [2.96, 1.19, 38.25], [4.77, 2.71, 38.11], [2.1, 3.47, 37.65], [1.29, 1.15, 37.7], [3.87, 3.52, 36.1], [3.06, 1.21, 35.92], [0.36, 1.98, 35.51], [2.23, 3.44, 35.32], [2.14, 2.07, 33.91], [4.01, 3.53, 33.74], [1.3, 4.29, 33.29], [0.5, 1.97, 33.11], [3.1, 4.4, 31.72], [2.29, 2.08, 31.54], [4.94, 2.84, 31.09], [1.46, 4.3, 30.92], [1.38, 2.93, 29.52], [3.24, 4.4, 29.33], [3.21, 1.39, 28.91], [5.08, 2.84, 28.71], [2.33, 5.26, 27.17], [1.51, 2.93, 27.21], [1.52, 7.49, 26.6], [3.36, 1.41, 26.61]], "relaxed_positions_A": [[1.68, 3.75, 6.55], [3.67, 7.53, 6.55], [2.67, 1.84, 7.5], [2.68, 5.62, 7.5], [5.14, 7.52, 7.64], [0.21, 3.74, 7.64], [0.04, 1.84, 7.52], [5.31, 5.63, 7.52], [3.91, 3.7, 8.65], [1.44, 7.48, 8.65], [4.16, 0.0, 9.15], [1.19, 3.78, 9.15], [5.34, 5.63, 10.25], [0.01, 1.85, 10.25], [2.68, 3.74, 10.23], [2.67, 7.52, 10.23], [2.75, 5.63, 10.23], [2.6, 1.85, 10.22], [1.22, 7.45, 11.45], [4.13, 3.67, 11.44], [1.47, 3.82, 11.71], [3.88, 0.04, 11.71], [2.67, 1.86, 12.91], [2.67, 5.64, 12.91], [5.35, 7.53, 12.91], [5.35, 3.75, 12.91], [0.15, 1.86, 12.91], [5.2, 5.64, 12.91], [3.94, 3.65, 14.17], [1.41, 7.43, 14.17], [4.09, 0.08, 14.32], [1.26, 3.86, 14.32], [5.35, 5.65, 15.58], [5.35, 1.87, 15.58], [2.67, 3.76, 15.58], [2.67, 7.54, 15.58], [2.83, 5.65, 15.58], [2.52, 1.87, 15.58], [1.26, 7.43, 16.84], [4.09, 3.65, 16.84], [1.41, 3.87, 16.99], [3.94, 0.09, 16.99], [2.67, 1.88, 18.25], [2.67, 5.65, 18.25], [5.35, 7.54, 18.25], [5.35, 3.76, 18.25], [0.15, 1.88, 18.25], [5.2, 5.65, 18.25], [3.88, 3.7, 19.44], [1.47, 7.47, 19.44], [4.13, 0.06, 19.73], [1.22, 3.84, 19.73], [5.34, 5.67, 20.89], [0.01, 1.89, 20.89], [2.7, 3.77, 20.94], [2.65, 7.55, 20.94], [2.75, 5.66, 20.95], [2.6, 1.88, 20.92], [1.16, 7.53, 22.02], [4.19, 3.73, 22.02], [1.55, 3.8, 22.56], [3.81, 0.03, 22.56], [2.68, 1.88, 23.74], [2.68, 5.65, 23.75], [0.09, 7.55, 23.46], [5.27, 3.77, 23.46], [0.03, 1.88, 23.52], [5.31, 5.67, 23.46], [3.89, 3.77, 24.64], [1.47, 7.53, 24.63], [0.25, 5.02, 38.29], [2.05, 6.54, 38.15], [4.73, 7.3, 37.69], [3.92, 4.98, 37.75], [1.16, 7.35, 36.14], [0.35, 5.05, 35.96], [3.0, 5.81, 35.55], [4.86, 7.28, 35.36], [4.78, 5.9, 33.95], [1.3, 7.36, 33.78], [3.94, 0.57, 33.33], [3.14, 5.81, 33.15], [0.39, 0.67, 31.76], [4.93, 5.92, 31.58], [2.22, 6.68, 31.14], [4.11, 0.58, 30.96], [4.02, 6.76, 29.55], [0.54, 0.68, 29.38], [0.52, 5.22, 28.92], [2.39, 6.7, 28.76], [5.01, 1.48, 27.16], [4.18, 6.72, 27.24], [4.18, 3.73, 26.62], [0.65, 5.2, 26.6], [2.93, 1.25, 38.29], [4.73, 2.76, 38.15], [2.06, 3.52, 37.69], [1.25, 1.2, 37.75], [3.84, 3.58, 36.14], [3.02, 1.27, 35.96], [0.32, 2.03, 35.55], [2.19, 3.5, 35.36], [2.1, 2.12, 33.95], [3.97, 3.58, 33.78], [1.27, 4.35, 33.33], [0.46, 2.03, 33.15], [3.06, 4.45, 31.76], [2.25, 2.14, 31.58], [4.9, 2.9, 31.14], [1.43, 4.37, 30.95], [1.35, 2.98, 29.55], [3.22, 4.46, 29.37], [3.19, 1.44, 28.92], [5.07, 2.92, 28.77], [2.33, 5.25, 27.12], [1.5, 2.95, 27.25], [1.51, 7.52, 26.63], [3.32, 1.44, 26.63]], "largest_force_eV_per_A": 0.023}, "notes_on_the_results": {"warnings": ["LaAlO₃'s bare levels, and so the dipole, are those of its partly filled plane, and may be far from a real surface's. So may the line-up, where the crystals hardly bond."]}, "run_times": ["structure search with the learned potential PET-MAD and D3 (118 atoms): 428 s on 16 vCPUs (AMD EPYC).", "r²SCAN+rVV10 potentials and edges of a bulk crystal in our DFT code (10 atoms): 9 s on 16 vCPUs (Intel Xeon).", "HSE06 band edges of a bulk crystal in our DFT code (10 atoms): 6 s on 16 vCPUs (AMD EPYC).", "r²SCAN+rVV10 relaxation of a slab in our DFT code, 7 runs (48 to 118 atoms): 32 to 307 s each on 16 vCPUs (AMD EPYC).", "r²SCAN+rVV10 single point of a slab in our DFT code, 7 runs (48 to 118 atoms): 22 to 201 s each on 16 vCPUs (AMD EPYC, Intel Xeon)."]}